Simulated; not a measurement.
{"material": "Pm-3n Nb₃Te(110) on Fm-3m MgO(100)", "family": "metals on semiconductors and insulators", "design": {"substrate": "MgO", "film": "Nb3Te", "fit": 1}, "method": "One abrupt interface between two stoichiometric slabs in vacuum, at 0 K, with the film strained to the substrate. Indices are on the axes of each space group's standard setting. Each crystal was relaxed beforehand in r²SCAN+rVV10 in VASP. The learned potential PET-MAD ranked its faces and endings, and with D3 chose the arrangement, and but for magnetic metals and some other magnets set the film's thinning and inner displacements and each slab's far face, which DFT holds as they are. r²SCAN+rVV10 in our DFT code (PAW, 480 eV, dipole correction) relaxed up to 6 Å on each side of the interface, and the same atoms of each slab alone, for up to three pairs of endings. The values are those of the pair with the highest work of separation less the cost of its two cuts, which is the potential's less what the bare slabs gain in DFT. Band edges are those of the unstrained bulk crystals in HSE06, plus any spin–orbit shift from r²SCAN in VASP, lined up by the atoms' potentials in each slab's middle, and followed to the interface along any field there.", "check_against_measurements": {"summary": "The barriers were compared with published measurements on 249 pairs, whatever face was measured and with a pair's two barriers related by its measured gap, and were 0.45 eV off for electrons and 0.53 for holes (root mean square), with the largest misses on wide gaps. Their differences between two substrates under one metal beat predicting none, though for electrons only narrowly without the gaps of over 5 eV, but those between two metals on one substrate didn't: they were 0.44 eV off against 0.38, though 70% of those measured at 0.2 eV or more had the right sign. The works were compared with those of 62 pairs, mostly from liquid drops on ceramics or glass and then raised by 28% (the median by which the solid metals' calculated surface energies exceed their liquids' measured surface tensions), and were 0.76 J/m² too high on average, most of all on nitrides, SiC and diamond, and their differences were worse than predicting none (1.04 against 0.54 J/m²). The dipole is unchecked. Where two metals' barriers were calculated to differ by 0.65 eV or more, the measured difference was typically a third of that, so a ranking of metals is the calculation's, and may not hold in real contacts. The 25 electron barriers that were calculated at 0.6 eV or less, with 1.5 eV or more for holes, were 0.5 eV too low on average. About a fifth of the library was added after this comparison: most of its magnets, ordered alloys and semimetals, every crystal of over 24 atoms, and those with Pr, Nd or a noble gas. Eleven electron barriers with those metals, seven of them Cr's, were then 0.77 eV off, or 0.43 without Cr on BN, which was 2.2 eV too low. Three more were stopped unfinished.", "properties": {"electron barrier": {"bar": "missed, with an error in a change of substrate of 0.63 eV, against a bar of 0.40 and 1.31 for predicting no change", "least_change_taken_as_resolved": "0.65 eV"}, "hole barrier": {"bar": "missed, with an error in a change of substrate of 0.80 eV, against a bar of 0.40 and 1.71 for predicting no change", "least_change_taken_as_resolved": "0.8 eV"}}, "failed": {"a barrier's change between two metals on one substrate": "an error of 0.44 eV, against a bar of 0.40 and 0.38 for predicting no change", "work of separation": "an error in a change of 1.04 J/m², against a bar of 0.45 and 0.54 for predicting no change"}}, "known_limit": "Against measurements of liquid metals on crystals with a gap, this method's works of separation did worse than predicting no change. They are those of ideal, clean faces, and can be many times the measured ones, above all on diamond, SiC and nitrides. Our DFT code often warns that a k-mesh, which is shifted off Γ, lacks the crystal's symmetry. For 107 bulk crystals with that warning, the HSE06 gaps were within 0.1 eV of VASP's. Its effect on the slabs is untested.", "warnings": ["Nothing tests how far the two crystals would react in time, or whether this interface could be grown. Other faces, endings or oxygen contents can give very different values."], "substrate": {"formula": "MgO", "space_group": "Fm-3m", "lattice_lengths_A": [4.185, 4.185, 4.185], "face": "(100)", "cells_in_the_ending": 1, "outer_planes_before_relaxing": "MgO, MgO at 2.1 Å", "on_the_relaxed_bare_face": "each element's outermost atom lies at a depth of 0.0 Å for O and 0.0 Å for Mg", "hse06_gap_eV": 6.69, "r2scan_rvv10_gap_without_spin_orbit_coupling_eV": 5.78, "spin_orbit_coupling_included": false, "bare_ionisation_energy_eV": 6.3, "bare_electron_affinity_eV": -0.39}, "film": {"formula": "Nb3Te", "space_group": "Pm-3n", "lattice_lengths_A": [5.254, 5.254, 5.254], "face": "(110)", "cells_in_the_ending": 1, "outer_planes_before_relaxing": "Nb₂, Nb₂ at 0.9 Å, Nb₂ at 1.9 Å, Te₂ at 2.8 Å", "on_the_relaxed_bare_face": "each element's outermost atom lies at a depth of 0.0 Å for Nb and 2.7 Å for Te", "note": "The lattice lengths are the unstrained crystal's, and the bare levels the strained film's.", "bare_work_function_eV": 3.63}, "fit": "2 cells of Nb₃Te(110) on 9 of MgO(100), with [1-1-1] along [011], in 78.8 Å² and 226 atoms; the film is strained by +3.5% and −2.4% in the plane and +0.1% along its normal", "values": {"electron_barrier_eV": 2.5, "hole_barrier_eV": 4.2, "work_of_separation_J_per_m2": 1.59, "shortest_distance_across_A": 2.11, "interface_dipole_eV": 1.53}, "standard_errors": {}, "definitions": {"electron_barrier_eV": "The substrate's conduction edge less the Fermi level.", "hole_barrier_eV": "The Fermi level less the substrate's valence edge.", "work_of_separation_J_per_m2": "The energy to part the interface into two relaxed slabs, with the film still strained.", "shortest_distance_across_A": "The shortest distance between an atom of the substrate and one of the film.", "interface_dipole_eV": "How far joining raises the film's levels against the substrate's, from where a common vacuum level puts them."}, "search": ["the learned potential PET-MAD, with D3's dispersion, relaxed 30 placings of 3 pairs of endings, and has a work of separation of 1.76 J/m² for this one", "MgO ends, before relaxing and in one cell of its face, in MgO, MgO at 2.1 Å", "Nb₃Te ends, before relaxing and in one cell of its face, in Nb₂, Nb₂ at 0.9 Å, Nb₂ at 1.9 Å, Te₂ at 2.8 Å"], "other_endings": ["in the same DFT with Nb₃Te ending in Te, Nb₂ at 0.9 Å, Nb₂ at 1.9 Å, Nb₂ at 2.8 Å (the cut goes through a plane of Te₂, and leaves it partly filled, with Te), which ranks 1.21 J/m² behind: electron barrier 3.72 eV, hole barrier 2.97 eV, dipole +0.62 eV and work of separation 0.38 J/m², with a bare work function of 3.95 eV for Nb₃Te and Te–O nearest across (its joined cell's furthest atom, of Nb, moved 0.24 Å)", "in the same DFT with Nb₃Te ending in Te₂, Nb₂ at 0.9 Å, Nb₂ at 1.9 Å, Nb₂ at 2.8 Å, which ranks 1.21 J/m² behind: electron barrier 4.20 eV, hole barrier 2.49 eV, dipole +0.27 eV and work of separation 0.37 J/m², with a bare work function of 4.08 eV for Nb₃Te and Te–O nearest across (its joined cell's furthest atom, of Nb, moved 0.12 Å)"], "bonding": "shortest distance across 2.11 Å (Nb–O, the film's atom first); contacts within 1.17 times their covalent radii and 0.7 Å of both atoms' shortest: Nb–O 5.1 per nm² at 2.11–2.21 Å, Nb–Mg 5.1 per nm² at 2.82–3.31 Å", "structure": {"cell_A": [[-8.877, 0.0, 0.0], [-2.959, -8.877, 0.0], [0.0, 0.0, 46.08]], "symbols": "Mg O Mg O Mg O Mg O Mg O Mg O Mg O Mg O Mg O Mg O Mg O Mg O Mg O Mg O Mg O Mg O Mg O Mg O Mg O Mg O Mg O Mg O Mg O Mg O Mg O Mg O Mg O Mg O Mg O Mg O Mg O Mg O Mg O Mg O Mg O Mg O Mg O Mg O Mg O Mg O Mg O Mg O Mg O Mg O Mg O Mg O Mg O Mg O Mg O Mg O Mg O Mg O Mg O Mg O Mg O Mg O Mg O Mg O Mg O Mg O Mg O Mg O Mg O Mg O Mg O Mg O Mg O Mg O Mg O Mg O Mg O Mg O Mg O Mg O Mg O Mg O Mg O Mg O Mg O Mg O Mg O Te Te Nb Nb Nb Nb Nb Nb Te Te Nb Nb Nb Nb Nb Nb Te Te Nb Nb Nb Nb Nb Nb Te Te Nb Nb Nb Nb Nb Nb Te Te Nb Nb Nb Nb Nb Nb Te Te Nb Nb Nb Nb Nb Nb Te Te Nb Nb Nb Nb Nb Nb Te Te Nb Nb Nb Nb Nb Nb", "substrate_atoms": 162, "positions_from_the_learned_potential_A": [[-8.88, -5.92, 6.68], [-7.4, -4.44, 6.67], [-7.4, -4.44, 8.77], [-8.88, -5.92, 8.79], [-5.92, -2.96, 10.87], [-7.4, -4.44, 10.88], [-7.4, -4.44, 12.97], [-8.88, -2.96, 12.97], [-8.88, -5.92, 15.06], [-7.4, -4.44, 15.06], [-7.4, -4.44, 17.15], [-5.92, -5.92, 17.15], [-8.88, -5.92, 19.24], [-7.4, -4.43, 19.23], [-7.39, -4.43, 21.31], [-8.88, -5.92, 21.31], [-8.88, -5.92, 23.33], [-7.37, -4.49, 23.33], [-8.88, -2.96, 6.68], [-7.4, -1.48, 6.67], [-7.4, -1.48, 8.77], [-8.88, -2.96, 8.79], [-5.92, -0.0, 10.87], [-7.4, -1.48, 10.88], [-7.4, -1.48, 12.97], [-8.88, -0.0, 12.97], [-8.88, -2.96, 15.06], [-7.4, -1.48, 15.06], [-7.4, -1.48, 17.15], [-5.92, -2.96, 17.15], [-8.88, -2.95, 19.26], [-7.4, -1.48, 19.24], [-7.4, -1.48, 21.37], [-8.89, -2.97, 21.37], [-8.73, -3.04, 23.62], [-7.39, -1.48, 23.42], [-5.92, -5.92, 6.68], [-4.44, -4.44, 6.67], [-4.44, -4.44, 8.77], [-5.92, -5.92, 8.79], [-2.96, -2.96, 10.87], [-4.44, -4.44, 10.88], [-4.44, -4.44, 12.97], [-5.92, -2.96, 12.97], [-5.92, -5.92, 15.06], [-4.44, -4.44, 15.06], [-4.44, -4.44, 17.15], [-2.96, -5.92, 17.15], [-5.92, -5.92, 19.24], [-4.43, -4.43, 19.23], [-4.43, -4.42, 21.29], [-5.93, -5.93, 21.29], [-5.82, -5.83, 23.38], [-4.42, -4.44, 23.28], [-5.92, -2.96, 6.68], [-4.44, -1.48, 6.67], [-4.44, -1.48, 8.77], [-5.92, -2.96, 8.79], [-2.96, -0.0, 10.87], [-4.44, -1.48, 10.88], [-4.44, -1.48, 12.97], [-5.92, -0.0, 12.97], [-5.92, -2.96, 15.06], [-4.44, -1.48, 15.06], [-4.44, -1.48, 17.15], [-2.96, -2.96, 17.15], [-5.92, -2.94, 19.25], [-4.43, -1.48, 19.25], [-4.44, -1.46, 21.38], [-5.9, -2.93, 21.33], [-5.95, -3.0, 23.53], [-4.43, -1.42, 23.56], [-5.92, -0.0, 6.68], [-7.4, -7.4, 6.67], [-7.4, -7.4, 8.77], [-5.92, -0.0, 8.79], [-5.92, -5.92, 10.87], [-7.4, -7.4, 10.88], [-7.4, -7.4, 12.97], [-8.88, -5.92, 12.97], [-5.92, -0.0, 15.06], [-7.4, -7.4, 15.06], [-7.4, -7.4, 17.15], [-2.96, -0.0, 17.15], [-5.91, -0.0, 19.26], [-7.4, -7.41, 19.24], [-7.39, -7.4, 21.33], [-8.86, -8.86, 21.38], [-9.01, -8.8, 23.61], [-7.39, -7.31, 23.55], [-2.96, -5.92, 6.68], [-1.48, -4.44, 6.67], [-1.48, -4.44, 8.77], [-2.96, -5.92, 8.79], [-8.88, -2.96, 10.87], [-1.48, -4.44, 10.88], [-1.48, -4.44, 12.97], [-2.96, -2.96, 12.97], [-2.96, -5.92, 15.06], [-1.48, -4.44, 15.06], [-1.48, -4.44, 17.15], [-8.88, -5.92, 17.15], [-2.96, -5.92, 19.24], [-1.48, -4.43, 19.24], [-1.48, -4.43, 21.33], [-2.95, -5.91, 21.29], [-3.05, -6.01, 23.38], [-10.35, -4.52, 23.55], [-2.96, -2.96, 6.68], [-1.48, -1.48, 6.67], [-1.48, -1.48, 8.77], [-2.96, -2.96, 8.79], [-0.0, -0.0, 10.87], [-1.48, -1.48, 10.88], [-1.48, -1.48, 12.97], [-2.96, -0.0, 12.97], [-2.96, -2.96, 15.06], [-1.48, -1.48, 15.06], [-1.48, -1.48, 17.15], [-8.88, -2.96, 17.15], [-2.95, -2.95, 19.25], [-1.48, -1.48, 19.25], [-1.47, -1.5, 21.38], [-2.94, -2.94, 21.39], [-3.01, -3.08, 23.57], [-1.48, -1.53, 23.56], [-2.96, -0.0, 6.68], [-4.44, -7.4, 6.67], [-4.44, -7.4, 8.77], [-2.96, -0.0, 8.79], [-2.96, -5.92, 10.87], [-4.44, -7.4, 10.88], [-4.44, -7.4, 12.97], [-5.92, -5.92, 12.97], [-2.96, -0.0, 15.06], [-4.44, -7.4, 15.06], [-4.44, -7.4, 17.15], [-0.0, -0.0, 17.15], [-2.96, -0.01, 19.25], [-4.44, -7.41, 19.23], [-4.44, -7.42, 21.29], [-2.97, -0.02, 21.39], [-5.86, -8.75, 23.57], [-4.44, -7.4, 23.29], [-0.0, -0.0, 6.68], [-10.36, -7.4, 6.67], [-10.36, -7.4, 8.77], [-0.0, -0.0, 8.79], [-8.88, -5.92, 10.87], [-10.36, -7.4, 10.88], [-10.36, -7.4, 12.97], [-2.96, -5.92, 12.97], [0.0, 0.0, 15.06], [-10.36, -7.4, 15.06], [-10.36, -7.4, 17.15], [-8.88, -8.88, 17.15], [-8.88, -0.02, 19.25], [-10.35, -7.41, 19.23], [-10.37, -7.41, 21.31], [-8.89, -0.03, 21.33], [-11.8, -8.84, 23.53], [-10.38, -7.35, 23.32], [-8.14, -3.69, 39.41], [-9.62, -8.12, 39.41], [-8.94, -1.0, 38.45], [-2.9, -6.37, 38.45], [-8.88, -5.91, 37.52], [-7.4, -8.13, 37.48], [-10.41, -8.69, 36.67], [-4.39, -7.55, 36.67], [-2.22, -5.9, 35.7], [-6.66, -5.91, 35.7], [-8.88, -7.58, 34.81], [-8.88, -4.23, 34.81], [-2.96, -8.13, 33.89], [-7.4, -1.47, 33.84], [-7.4, -6.45, 32.94], [-10.35, -5.36, 32.94], [-8.14, -3.69, 32.01], [-9.62, -8.13, 32.01], [-8.87, -0.93, 31.08], [-2.96, -6.45, 31.08], [-8.88, -5.91, 30.2], [-7.4, -8.13, 30.14], [-10.36, -8.66, 29.21], [-4.44, -7.58, 29.21], [-2.18, -5.86, 28.35], [-6.7, -5.95, 28.34], [-8.88, -7.58, 27.27], [-8.87, -4.23, 27.27], [-2.96, -8.1, 26.63], [-7.4, -1.47, 26.42], [-7.24, -6.65, 25.63], [-10.5, -5.16, 25.64], [-5.18, -8.13, 39.41], [-3.7, -3.68, 39.41], [-5.98, -5.44, 38.45], [-5.86, -1.93, 38.45], [-2.96, -1.47, 37.52], [-1.48, -3.69, 37.48], [-4.49, -4.25, 36.67], [-7.35, -3.11, 36.67], [-5.18, -1.46, 35.7], [-0.74, -1.47, 35.7], [-2.96, -3.14, 34.81], [-5.92, -8.67, 34.81], [-5.92, -3.69, 33.89], [-4.44, -5.91, 33.84], [-1.49, -2.01, 32.94], [-4.44, -0.92, 32.94], [-5.18, -8.13, 32.01], [-3.7, -3.69, 32.01], [-5.92, -5.36, 31.08], [-5.92, -2.01, 31.08], [-2.96, -1.47, 30.2], [-1.48, -3.69, 30.15], [-4.44, -4.24, 29.21], [-7.39, -3.15, 29.22], [-5.18, -1.45, 28.36], [-0.74, -1.49, 28.36], [-2.9, -3.13, 27.24], [-5.97, -8.69, 27.24], [-5.92, -3.72, 26.64], [-4.44, -5.9, 26.53], [-1.38, -1.61, 25.64], [-4.53, -1.34, 25.65]], "relaxed_positions_A": [[-8.88, -5.92, 6.68], [-7.4, -4.44, 6.67], [-7.4, -4.44, 8.77], [-8.88, -5.92, 8.79], [-5.92, -2.96, 10.87], [-7.4, -4.44, 10.88], [-7.4, -4.44, 12.97], [-8.88, -2.96, 12.97], [-8.88, -5.92, 15.06], [-7.4, -4.44, 15.06], [-7.4, -4.44, 17.15], [-5.92, -5.92, 17.15], [-8.88, -5.92, 19.25], [-7.4, -4.43, 19.25], [-7.39, -4.43, 21.33], [-8.88, -5.92, 21.33], [-8.88, -5.92, 23.36], [-7.39, -4.49, 23.36], [-8.88, -2.96, 6.68], [-7.4, -1.48, 6.67], [-7.4, -1.48, 8.77], [-8.88, -2.96, 8.79], [-5.92, -0.0, 10.87], [-7.4, -1.48, 10.88], [-7.4, -1.48, 12.97], [-8.88, 0.0, 12.97], [-8.88, -2.96, 15.06], [-7.4, -1.48, 15.06], [-7.4, -1.48, 17.15], [-5.92, -2.96, 17.15], [-8.88, -2.96, 19.26], [-7.4, -1.48, 19.26], [-7.4, -1.48, 21.38], [-8.91, -2.98, 21.39], [-8.75, -3.03, 23.57], [-7.4, -1.48, 23.41], [-5.92, -5.92, 6.68], [-4.44, -4.44, 6.67], [-4.44, -4.44, 8.77], [-5.92, -5.92, 8.79], [-2.96, -2.96, 10.87], [-4.44, -4.44, 10.88], [-4.44, -4.44, 12.97], [-5.92, -2.96, 12.97], [-5.92, -5.92, 15.06], [-4.44, -4.44, 15.06], [-4.44, -4.44, 17.15], [-2.96, -5.92, 17.15], [-5.92, -5.92, 19.24], [-4.43, -4.43, 19.24], [-4.44, -4.42, 21.32], [-5.93, -5.93, 21.3], [-5.82, -5.84, 23.38], [-4.43, -4.42, 23.32], [-5.92, -2.96, 6.68], [-4.44, -1.48, 6.67], [-4.44, -1.48, 8.77], [-5.92, -2.96, 8.79], [-2.96, -0.0, 10.87], [-4.44, -1.48, 10.88], [-4.44, -1.48, 12.97], [-5.92, 0.0, 12.97], [-5.92, -2.96, 15.06], [-4.44, -1.48, 15.06], [-4.44, -1.48, 17.15], [-2.96, -2.96, 17.15], [-5.92, -2.95, 19.25], [-4.43, -1.48, 19.26], [-4.44, -1.47, 21.39], [-5.9, -2.93, 21.35], [-5.97, -3.0, 23.55], [-4.43, -1.4, 23.64], [-5.92, -0.0, 6.68], [-7.4, -7.4, 6.67], [-7.4, -7.4, 8.77], [-5.92, -0.0, 8.79], [-5.92, -5.92, 10.87], [-7.4, -7.4, 10.88], [-7.4, -7.4, 12.97], [-8.88, -5.92, 12.97], [-5.92, 0.0, 15.06], [-7.4, -7.4, 15.06], [-7.4, -7.4, 17.15], [-2.96, 0.0, 17.15], [-5.92, -0.0, 19.26], [-7.4, -7.4, 19.25], [-7.39, -7.4, 21.34], [-8.85, -8.86, 21.39], [-9.0, -8.81, 23.57], [-7.38, -7.3, 23.63], [-2.96, -5.92, 6.68], [-1.48, -4.44, 6.67], [-1.48, -4.44, 8.77], [-2.96, -5.92, 8.79], [-8.88, -2.96, 10.87], [-1.48, -4.44, 10.88], [-1.48, -4.44, 12.97], [-2.96, -2.96, 12.97], [-2.96, -5.92, 15.06], [-1.48, -4.44, 15.06], [-1.48, -4.44, 17.15], [-8.88, -5.92, 17.15], [-2.96, -5.92, 19.24], [-1.48, -4.43, 19.25], [-1.49, -4.44, 21.34], [-2.95, -5.9, 21.3], [-3.06, -6.0, 23.38], [-10.37, -4.53, 23.63], [-2.96, -2.96, 6.68], [-1.48, -1.48, 6.67], [-1.48, -1.48, 8.77], [-2.96, -2.96, 8.79], [-0.0, -0.0, 10.87], [-1.48, -1.48, 10.88], [-1.48, -1.48, 12.97], [-2.96, 0.0, 12.97], [-2.96, -2.96, 15.06], [-1.48, -1.48, 15.06], [-1.48, -1.48, 17.15], [-8.88, -2.96, 17.15], [-2.96, -2.95, 19.26], [-1.48, -1.48, 19.26], [-1.47, -1.49, 21.39], [-2.94, -2.94, 21.41], [-3.0, -3.06, 23.56], [-1.49, -1.56, 23.64], [-2.96, -0.0, 6.68], [-4.44, -7.4, 6.67], [-4.44, -7.4, 8.77], [-2.96, -0.0, 8.79], [-2.96, -5.92, 10.87], [-4.44, -7.4, 10.88], [-4.44, -7.4, 12.97], [-5.92, -5.92, 12.97], [-2.96, 0.0, 15.06], [-4.44, -7.4, 15.06], [-4.44, -7.4, 17.15], [0.0, 0.0, 17.15], [-2.96, -0.01, 19.26], [-4.44, -7.41, 19.24], [-4.44, -7.42, 21.32], [-2.98, -0.02, 21.41], [-5.87, -8.77, 23.56], [-4.45, -7.41, 23.32], [-0.0, -0.0, 6.68], [-10.36, -7.4, 6.67], [-10.36, -7.4, 8.77], [-0.0, -0.0, 8.79], [-8.88, -5.92, 10.87], [-10.36, -7.4, 10.88], [-10.36, -7.4, 12.97], [-2.96, -5.92, 12.97], [0.0, 0.0, 15.06], [-10.36, -7.4, 15.06], [-10.36, -7.4, 17.15], [-8.88, -8.88, 17.15], [-8.88, -0.01, 19.25], [-10.35, -7.41, 19.25], [-10.37, -7.41, 21.33], [-8.89, -0.03, 21.35], [-11.79, -8.84, 23.54], [-10.37, -7.35, 23.36], [-8.14, -3.7, 39.55], [-9.61, -8.12, 39.55], [-8.94, -1.01, 38.58], [-2.9, -6.38, 38.58], [-8.88, -5.91, 37.66], [-7.4, -8.13, 37.62], [-10.4, -8.7, 36.8], [-4.39, -7.56, 36.8], [-2.22, -5.91, 35.84], [-6.66, -5.92, 35.84], [-8.87, -7.59, 34.94], [-8.88, -4.24, 34.94], [-2.96, -8.13, 34.02], [-7.4, -1.48, 33.98], [-7.4, -6.46, 33.07], [-10.35, -5.37, 33.07], [-8.14, -3.69, 32.14], [-9.62, -8.13, 32.14], [-8.87, -0.93, 31.21], [-2.96, -6.46, 31.22], [-8.88, -5.91, 30.31], [-7.4, -8.13, 30.28], [-10.35, -8.66, 29.36], [-4.45, -7.59, 29.36], [-2.17, -5.87, 28.44], [-6.71, -5.95, 28.44], [-8.88, -7.61, 27.34], [-8.88, -4.22, 27.34], [-2.97, -8.1, 26.77], [-7.4, -1.47, 26.68], [-7.21, -6.59, 25.71], [-10.55, -5.24, 25.71], [-5.18, -8.14, 39.55], [-3.7, -3.69, 39.55], [-5.98, -5.45, 38.58], [-5.86, -1.94, 38.58], [-2.96, -1.48, 37.66], [-1.48, -3.7, 37.62], [-4.49, -4.26, 36.8], [-7.35, -3.12, 36.8], [-5.18, -1.47, 35.84], [-0.74, -1.48, 35.84], [-2.96, -3.15, 34.94], [-5.92, -8.68, 34.94], [-5.92, -3.69, 34.02], [-4.44, -5.91, 33.98], [-1.49, -2.02, 33.07], [-4.43, -0.93, 33.07], [-5.18, -8.13, 32.14], [-3.7, -3.69, 32.14], [-5.91, -5.37, 31.21], [-5.92, -2.02, 31.22], [-2.96, -1.47, 30.32], [-1.48, -3.69, 30.28], [-4.42, -4.24, 29.36], [-7.41, -3.16, 29.36], [-5.15, -1.46, 28.47], [-0.76, -1.49, 28.47], [-2.92, -3.12, 27.37], [-5.96, -8.7, 27.37], [-5.91, -3.72, 26.77], [-4.44, -5.91, 26.71], [-1.38, -1.62, 25.75], [-4.53, -1.33, 25.75]], "largest_force_eV_per_A": 0.012}, "run_times": ["structure search with the learned potential PET-MAD and D3 (226 atoms): 322 s on 16 vCPUs (AMD EPYC).", "r²SCAN+rVV10 potentials and edges of a bulk crystal in our DFT code (2 atoms): 6 s on 16 vCPUs (Intel Xeon).", "HSE06 band edges of a bulk crystal in our DFT code (2 atoms): 4 s on 16 vCPUs (AMD EPYC).", "r²SCAN+rVV10 relaxation of a slab in our DFT code, 7 runs (64 to 226 atoms): 49 to 998 s each on 16 vCPUs (AMD EPYC).", "r²SCAN+rVV10 single point of a slab in our DFT code, 7 runs (64 to 226 atoms): 60 to 819 s each on 16 vCPUs (AMD EPYC, Intel Xeon)."]}